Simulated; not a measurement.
{"material": "P6₃/mmc Sr(0001) on P-3m1 Nd₂O₃(0001)", "family": "metals on semiconductors and insulators", "design": {"substrate": "Nd2O3", "film": "Sr", "fit": 1}, "method": "One abrupt interface between two stoichiometric slabs in vacuum, at 0 K, with the film strained to the substrate. Indices are on the axes of each space group's standard setting. Each crystal was relaxed beforehand in r²SCAN+rVV10 in VASP. The learned potential PET-MAD ranked its faces and endings, and with D3 chose the arrangement, and but for magnetic metals and some other magnets set the film's thinning and inner displacements and each slab's far face, which DFT holds as they are. r²SCAN+rVV10 in our DFT code (PAW, 480 eV, dipole correction) relaxed up to 6 Å on each side of the interface, and the same atoms of each slab alone, for up to three pairs of endings. The values are those of the pair with the highest work of separation less the cost of its two cuts, which is the potential's less what the bare slabs gain in DFT. Band edges are those of the unstrained bulk crystals in HSE06, plus any spin–orbit shift from r²SCAN in VASP, lined up by the atoms' potentials in each slab's middle, and followed to the interface along any field there.", "check_against_measurements": {"summary": "The barriers were compared with published measurements on 249 pairs, whatever face was measured and with a pair's two barriers related by its measured gap, and were 0.45 eV off for electrons and 0.53 for holes (root mean square), with the largest misses on wide gaps. Their differences between two substrates under one metal beat predicting none, though for electrons only narrowly without the gaps of over 5 eV, but those between two metals on one substrate didn't: they were 0.44 eV off against 0.38, though 70% of those measured at 0.2 eV or more had the right sign. The works were compared with those of 62 pairs, mostly from liquid drops on ceramics or glass and then raised by 28% (the median by which the solid metals' calculated surface energies exceed their liquids' measured surface tensions), and were 0.76 J/m² too high on average, most of all on nitrides, SiC and diamond, and their differences were worse than predicting none (1.04 against 0.54 J/m²). The dipole is unchecked. Where two metals' barriers were calculated to differ by 0.65 eV or more, the measured difference was typically a third of that, so a ranking of metals is the calculation's, and may not hold in real contacts. The 25 electron barriers that were calculated at 0.6 eV or less, with 1.5 eV or more for holes, were 0.5 eV too low on average. About a fifth of the library was added after this comparison: most of its magnets, ordered alloys and semimetals, every crystal of over 24 atoms, and those with Pr, Nd or a noble gas. Eleven electron barriers with those metals, seven of them Cr's, were then 0.77 eV off, or 0.43 without Cr on BN, which was 2.2 eV too low. Three more were stopped unfinished.", "properties": {"electron barrier": {"bar": "missed, with an error in a change of substrate of 0.63 eV, against a bar of 0.40 and 1.31 for predicting no change", "least_change_taken_as_resolved": "0.65 eV"}, "hole barrier": {"bar": "missed, with an error in a change of substrate of 0.80 eV, against a bar of 0.40 and 1.71 for predicting no change", "least_change_taken_as_resolved": "0.8 eV"}}, "failed": {"a barrier's change between two metals on one substrate": "an error of 0.44 eV, against a bar of 0.40 and 0.38 for predicting no change", "work of separation": "an error in a change of 1.04 J/m², against a bar of 0.45 and 0.54 for predicting no change"}}, "known_limit": "Against measurements of liquid metals on crystals with a gap, this method's works of separation did worse than predicting no change. They are those of ideal, clean faces, and can be many times the measured ones, above all on diamond, SiC and nitrides.", "warnings": ["The 4f electrons of Nd are held in the core, as for a trivalent atom, by pslibrary's PAW files with an added f projector that was set by agreement with VASP.", "In real Nd₂O₃, 4f levels can lie inside this gap, which may then be narrower by half an eV or more, and neither code has them.", "Nothing tests how far the two crystals would react in time, or whether this interface could be grown. Other faces, endings or oxygen contents can give very different values."], "substrate": {"formula": "Nd2O3", "space_group": "P-3m1", "lattice_lengths_A": [3.841, 3.841, 5.984], "face": "(0001)", "cells_in_the_ending": 1, "outer_planes_before_relaxing": "O, Nd at 0.6 Å, O at 2.1 Å", "on_the_relaxed_bare_face": "each element's outermost atom lies at a depth of 0.0 Å for O and 0.6 Å for Nd", "hse06_gap_eV": 5.27, "r2scan_rvv10_gap_without_spin_orbit_coupling_eV": 4.22, "spin_orbit_coupling_included": true, "bare_ionisation_energy_eV": 6.73, "bare_electron_affinity_eV": 1.46}, "film": {"formula": "Sr", "space_group": "P6_3/mmc", "lattice_lengths_A": [4.275, 4.275, 7.102], "face": "(0001)", "cells_in_the_ending": 1, "outer_planes_before_relaxing": "Sr, Sr at 3.6 Å", "note": "The lattice lengths are the unstrained crystal's, and the bare levels the strained film's.", "bare_work_function_eV": 2.65}, "fit": "3 cells of Sr(0001) on 4 of Nd₂O₃(0001), with [01-10] along [11-20], in 51.1 Å² and 92 atoms; the film is strained by +3.7% and +3.7% in the plane and −1.5% along its normal", "values": {"electron_barrier_eV": 0.92, "hole_barrier_eV": 4.36, "work_of_separation_J_per_m2": 0.72, "shortest_distance_across_A": 2.46, "interface_dipole_eV": 0.27}, "standard_errors": {}, "definitions": {"electron_barrier_eV": "The substrate's conduction edge less the Fermi level.", "hole_barrier_eV": "The Fermi level less the substrate's valence edge.", "work_of_separation_J_per_m2": "The energy to part the interface into two relaxed slabs, with the film still strained.", "shortest_distance_across_A": "The shortest distance between an atom of the substrate and one of the film.", "interface_dipole_eV": "How far joining raises the film's levels against the substrate's, from where a common vacuum level puts them."}, "search": ["the learned potential PET-MAD, with D3's dispersion, relaxed 32 placings, and has a work of separation of 0.73 J/m² for this one", "Nd₂O₃ ends, before relaxing and in one cell of its face, in O, Nd at 0.6 Å, O at 2.1 Å", "Sr ends, before relaxing and in one cell of its face, in Sr, Sr at 3.6 Å", "the potential has no spin, and was given La in place of Nd"], "other_endings": [], "bonding": "shortest distance across 2.46 Å (Sr–O, the film's atom first); contacts within 1.17 times their covalent radii and 0.7 Å of both atoms' shortest: Sr–O 5.9 per nm² at 2.46 Å", "structure": {"cell_A": [[7.682, 0.0, 0.0], [-3.841, 6.653, 0.0], [0.0, 0.0, 50.4]], "symbols": "O Nd O Nd O O Nd O Nd O O Nd O Nd O O Nd O Nd O O Nd O Nd O O Nd O Nd O O Nd O Nd O O Nd O Nd O O Nd O Nd O O Nd O Nd O O Nd O Nd O O Nd O Nd O O Nd O Nd O O Nd O Nd O O Nd O Nd O O Nd O Nd O Sr Sr Sr Sr Sr Sr Sr Sr Sr Sr Sr Sr", "substrate_atoms": 80, "positions_from_the_learned_potential_A": [[-0.0, 2.22, 7.38], [1.92, 1.11, 8.06], [0.0, 0.01, 9.63], [-0.0, 2.22, 11.16], [1.92, 1.11, 11.86], [-0.0, 2.22, 13.67], [1.92, 1.11, 14.31], [0.0, 0.0, 15.79], [-0.0, 2.22, 17.26], [1.92, 1.11, 17.91], [-0.0, 2.22, 19.65], [1.92, 1.11, 20.29], [0.0, 0.0, 21.77], [-0.0, 2.22, 23.25], [1.92, 1.11, 23.89], [0.0, 2.21, 25.76], [1.92, 1.11, 26.35], [3.79, 6.64, 28.05], [-0.04, 2.14, 29.41], [1.93, 1.1, 30.19], [-1.92, 5.54, 7.38], [-0.0, 4.43, 8.06], [-1.92, 3.33, 9.63], [-1.92, 5.54, 11.16], [0.0, 4.44, 11.86], [-1.92, 5.54, 13.67], [-0.0, 4.44, 14.31], [-1.92, 3.33, 15.79], [-1.92, 5.54, 17.26], [-0.0, 4.44, 17.91], [-1.92, 5.54, 19.65], [-0.0, 4.44, 20.29], [-1.92, 3.33, 21.77], [-1.92, 5.54, 23.25], [-0.0, 4.44, 23.89], [-1.91, 5.55, 25.76], [0.01, 4.44, 26.35], [5.76, 3.32, 28.06], [-1.84, 5.54, 29.41], [0.06, 4.3, 30.43], [3.84, 2.22, 7.38], [5.76, 1.11, 8.06], [3.84, 0.01, 9.63], [3.84, 2.22, 11.16], [5.76, 1.11, 11.86], [3.84, 2.22, 13.67], [5.76, 1.11, 14.31], [-0.0, 6.65, 15.79], [3.84, 2.22, 17.26], [5.76, 1.11, 17.91], [3.84, 2.22, 19.65], [5.76, 1.11, 20.29], [-0.0, 6.65, 21.77], [3.84, 2.22, 23.25], [5.76, 1.11, 23.89], [3.83, 2.22, 25.76], [5.75, 1.1, 26.36], [0.04, 6.61, 28.05], [3.8, 2.29, 29.41], [5.62, 1.13, 30.43], [1.92, 5.54, 7.38], [3.84, 4.43, 8.06], [1.92, 3.33, 9.63], [1.92, 5.54, 11.16], [3.84, 4.44, 11.86], [1.92, 5.54, 13.67], [3.84, 4.44, 14.31], [1.92, 3.33, 15.79], [1.92, 5.54, 17.26], [3.84, 4.44, 17.91], [1.92, 5.54, 19.65], [3.84, 4.44, 20.29], [1.92, 3.33, 21.77], [1.92, 5.54, 23.25], [3.84, 4.44, 23.89], [1.92, 5.54, 25.72], [3.83, 4.45, 26.36], [1.94, 3.37, 28.05], [1.92, 5.54, 29.53], [3.94, 4.54, 30.43], [-1.91, 3.32, 43.02], [4.48, 5.53, 39.62], [-1.91, 3.32, 36.22], [4.26, 5.22, 32.8], [1.93, 5.53, 43.02], [4.48, 1.1, 39.62], [1.93, 5.53, 36.22], [4.88, 1.07, 32.8], [1.93, 1.1, 43.02], [0.64, 3.32, 39.62], [1.93, 1.09, 36.05], [0.49, 3.67, 32.8]], "relaxed_positions_A": [[-0.0, 2.22, 7.38], [1.92, 1.11, 8.06], [0.0, 0.01, 9.63], [-0.0, 2.22, 11.16], [1.92, 1.11, 11.86], [0.0, 2.22, 13.67], [1.92, 1.11, 14.31], [0.0, 0.0, 15.79], [0.0, 2.22, 17.26], [1.92, 1.11, 17.91], [0.0, 2.22, 19.65], [1.92, 1.11, 20.29], [0.0, 0.0, 21.77], [0.0, 2.22, 23.25], [1.92, 1.11, 23.89], [0.01, 2.2, 25.73], [1.92, 1.11, 26.39], [3.51, 6.59, 27.8], [-0.12, 2.1, 29.27], [1.92, 1.11, 28.87], [-1.92, 5.54, 7.38], [-0.0, 4.43, 8.06], [-1.92, 3.33, 9.63], [-1.92, 5.54, 11.16], [0.0, 4.44, 11.86], [-1.92, 5.54, 13.67], [0.0, 4.44, 14.31], [-1.92, 3.33, 15.79], [-1.92, 5.54, 17.26], [0.0, 4.44, 17.91], [-1.92, 5.54, 19.65], [0.0, 4.44, 20.29], [-1.92, 3.33, 21.77], [-1.92, 5.54, 23.25], [0.0, 4.44, 23.89], [-1.91, 5.57, 25.73], [0.06, 4.45, 26.29], [5.76, 3.33, 27.96], [-1.76, 5.5, 29.27], [0.05, 4.27, 30.19], [3.84, 2.22, 7.38], [5.76, 1.11, 8.06], [3.84, 0.01, 9.63], [3.84, 2.22, 11.16], [5.76, 1.11, 11.86], [3.84, 2.22, 13.67], [5.76, 1.11, 14.31], [0.0, 6.65, 15.79], [3.84, 2.22, 17.26], [5.76, 1.11, 17.91], [3.84, 2.22, 19.65], [5.76, 1.11, 20.29], [0.0, 6.65, 21.77], [3.84, 2.22, 23.25], [5.76, 1.11, 23.89], [3.82, 2.22, 25.73], [5.75, 1.05, 26.29], [0.23, 6.4, 27.8], [3.8, 2.38, 29.27], [5.59, 1.15, 30.19], [1.92, 5.54, 7.38], [3.84, 4.43, 8.06], [1.92, 3.33, 9.63], [1.92, 5.54, 11.16], [3.84, 4.44, 11.86], [1.92, 5.54, 13.67], [3.84, 4.44, 14.31], [1.92, 3.33, 15.79], [1.92, 5.54, 17.26], [3.84, 4.44, 17.91], [1.92, 5.54, 19.65], [3.84, 4.44, 20.29], [1.92, 3.33, 21.77], [1.92, 5.54, 23.25], [3.84, 4.44, 23.89], [1.92, 5.54, 25.53], [3.8, 4.48, 26.29], [2.03, 3.65, 27.8], [1.92, 5.54, 29.29], [3.96, 4.56, 30.19], [-1.92, 3.31, 42.79], [4.48, 5.53, 39.39], [-1.91, 3.31, 36.03], [4.24, 5.2, 32.54], [1.93, 5.53, 42.79], [4.48, 1.09, 39.39], [1.92, 5.53, 36.04], [4.91, 1.07, 32.55], [1.93, 1.09, 42.79], [0.64, 3.31, 39.39], [1.92, 1.08, 35.71], [0.46, 3.71, 32.55]], "largest_force_eV_per_A": 0.044}, "run_times": ["structure search with the learned potential PET-MAD and D3 (92 atoms): 114 s on 16 vCPUs (AMD EPYC).", "r²SCAN+rVV10 potentials and edges of a bulk crystal in our DFT code (5 atoms): 8 s on 16 vCPUs (AMD EPYC).", "HSE06 band edges of a bulk crystal in our DFT code (5 atoms): 29 s on 16 vCPUs (AMD EPYC).", "r²SCAN+rVV10 relaxation of a slab in our DFT code, 2 runs (80 to 92 atoms): 122 to 575 s each on 16 vCPUs (AMD EPYC).", "r²SCAN+rVV10 single point of a slab in our DFT code, 2 runs (80 to 92 atoms): 63 to 203 s each on 16 vCPUs (AMD EPYC).", "r²SCAN+rVV10 relaxation of a slab in our DFT code (12 atoms): 34 s on 16 vCPUs (AMD EPYC).", "r²SCAN+rVV10 single point of a slab in our DFT code (12 atoms): 88 s on 16 vCPUs (Intel Xeon)."]}